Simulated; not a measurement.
{"formula": "Ca2NiSn3", "space_group": "Fmmm", "property": "Bader charges", "method": {"name": "r²SCAN, with Bader's analysis of the density", "program": "our DFT code", "known_error": "In our tests on over 100 crystals, our DFT code's and VASP's mean charges of an element differed by 0.01 e in the median, and by about 0.3 e at most, in perchlorates, where our DFT code's match a calculation with all the electrons."}, "notes": ["A Bader charge is not an oxidation state: in a salt it's usually smaller, and in an alloy it also counts how the atoms share the space.", "Our own script averages the atoms' charges, and gives any maximum of the density on a bond between two like atoms of a non-metal or metalloid to those atoms.", "Electrons between the atoms, as in an electride, count as an atom's unless the density has a maximum there.", "The values leave out spin–orbit coupling."], "structure": {"cell": {"a": 9.08, "b": 8.824, "c": 15.766}, "sites": [["Ca", "8f", 0.25, 0.25, 0.25], ["Ca", "8h", 0, 0.2463, 0], ["Ni", "8i", 0, 0, 0.3318], ["Sn", "8i", 0, 0, 0.1772], ["Sn", "16n", 0.2312, 0, 0.4113]], "relaxed_in": "r²SCAN", "starting_structure": "a guess, made by putting other elements into a known structure and scaling its cell"}, "values": {"mean_charges_e": {"Ca": 1.42, "Ni": -0.63, "Sn": -0.73}, "mean_basin_volumes_Å3": {"Ca": 15.6, "Ni": 22.3, "Sn": 34.8}}, "ground_state": {"method": "r²SCAN", "program": "our DFT code", "energy_above_hull_meV_per_atom": 107, "magnetic_order": "none"}, "run_times": {"this_property": ["Our DFT code, r²SCAN single point with Bader charges (12 atoms, 288 k-points): 11 s on 16 vCPUs (AMD EPYC)."]}}